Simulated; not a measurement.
{"series": "Single impacts of Ar on Mo(110), with half a layer of O in threefold hollows (2×1), along the normal, aimed at point 2 of an evenly scattered sequence", "what_changes": "the impact's energy", "about": "These values are gathered from the members' own records, and the series may have further members that aren't given here. A pair of members is compared in the methods that have both. The methods disagree on it if two put it in opposite orders, each by more than any stated margin, and it's otherwise too close to tell if one is within that margin. Signs are counted likewise. A percentage is null where the mean size is within the margin. Agreement between methods doesn't show that they're right.", "quantities": [{"quantity": "the share of its energy that the projectile takes away, in %", "methods_and_checks": ["Each value is from one trajectory of a neutral atom into a slab at rest, by Born–Oppenheimer dynamics in VASP in the functional that is named. It hasn't been checked against measurements. The periodic cells are small, which can change what leaves and the damage. Such cells were tested against much larger ones with Ar, on a learned potential. Where either cell lost an atom off its top, both lost as many in about 70%. The counts of broken bonds differed by 28% of their mean. Bonds are judged by distance."], "members": [{"member": "25 eV", "note": "In r²SCAN: The Ar is reflected, and keeps 4.54 eV (18.2% of its energy). Nothing else leaves within 314 fs. No bond is left broken or new.", "r²SCAN": 18.2}, {"member": "50 eV", "note": "In r²SCAN: The Ar is reflected, and keeps 7.06 eV (14.1% of its energy). Nothing else leaves within 427 fs. Once relaxed, atoms of the slab that have moved by over 1 Å: 1 O (it began 1.1 Å above the host's top). The furthest move is 1.94 Å. Bonds between its remaining atoms that are broken: 1 Mo–O. New ones: 1 Mo–O (2.01 Å).", "r²SCAN": 14.1}]}, {"quantity": "the projectile's greatest depth beneath the host's highest atom, in Å", "methods_and_checks": ["Each value is from one trajectory of a neutral atom into a slab at rest, by Born–Oppenheimer dynamics in VASP in the functional that is named. It hasn't been checked against measurements."], "members": [{"member": "25 eV", "r²SCAN": -1.48}, {"member": "50 eV", "r²SCAN": -1.08}]}, {"quantity": "the greatest kinetic energy of any of the slab's atoms, in eV", "methods_and_checks": ["Each value is from one trajectory of a neutral atom into a slab at rest, by Born–Oppenheimer dynamics in VASP in the functional that is named. It hasn't been checked against measurements."], "members": [{"member": "25 eV", "r²SCAN": 5.4}, {"member": "50 eV", "r²SCAN": 17.11}]}, {"quantity": "the potential energy at the step with the greatest force on the projectile, in eV", "methods_and_checks": ["Single points in VASP on structures from one r²SCAN trajectory for each member, counted from the slab at rest and the projectile far away. All the methods share those structures, and what an impact leaves is partly chance, so their agreement doesn't make a jump between members a trend. No such energy has been checked against a measurement."], "members": [{"member": "25 eV", "r²SCAN": 14.12, "r²SCAN+rVV10": 13.89, "PBEsol": 13.13, "RPBE": 14.93}, {"member": "50 eV", "r²SCAN": 32.42, "r²SCAN+rVV10": 32.19, "PBEsol": 30.85, "RPBE": 33.15}], "agreement": {"margin": 0.2, "all methods": {"on_each_member's_sign": {"agree": 2, "disagree": 0}, "on_each_pair's_order": {"agree": 1, "disagree": 0}}, "r²SCAN+rVV10 against r²SCAN": {"on_each_member's_sign": {"agree": 2, "disagree": 0}, "on_each_pair's_order": {"agree": 1, "disagree": 0}, "mean_difference": -0.23, "mean_absolute_difference_as_percent_of_the_mean_size": 1.0, "mean_absolute_difference_in_changes_between_members_as_percent_of_their_mean_size": 0.0}, "PBEsol against r²SCAN": {"on_each_member's_sign": {"agree": 2, "disagree": 0}, "on_each_pair's_order": {"agree": 1, "disagree": 0}, "mean_difference": -1.28, "mean_absolute_difference_as_percent_of_the_mean_size": 5.5, "mean_absolute_difference_in_changes_between_members_as_percent_of_their_mean_size": 3.2}, "RPBE against r²SCAN": {"on_each_member's_sign": {"agree": 2, "disagree": 0}, "on_each_pair's_order": {"agree": 1, "disagree": 0}, "mean_difference": 0.77, "mean_absolute_difference_as_percent_of_the_mean_size": 3.3, "mean_absolute_difference_in_changes_between_members_as_percent_of_their_mean_size": 0.4}}}]}